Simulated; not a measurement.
{"series": "Local modes of Ca_Al–Si_Al in wurtzite AlN, by charge", "what_changes": "the charge", "about": "These values are gathered from the members' own records, and the series may have further members that aren't given here. A pair of members is compared in the methods that have both. The methods disagree on it if two put it in opposite orders, each by more than any stated margin, and it's otherwise too close to tell if one is within that margin. Signs are counted likewise. A percentage is null where the mean size is within the margin. Agreement between methods doesn't show that they're right.", "quantities": [{"quantity": "the harmonic wavenumber of the highest local vibrational mode of the defect's light atoms and their neighbours, in cm⁻¹", "methods_and_checks": ["Plane-wave PAW DFT in VASP, by finite displacements, in cells of 64 to 224 sites. Each method relaxes the defect itself, on one fixed lattice. A mode counts as local only outside the host's phonon bands, so a defect with none may still vibrate faster than one whose mode lies in a gap between them. Another method's value is for the mode that is highest in r²SCAN, though it may not be that method's own highest. It's r²SCAN's value times their ratio, which may be from a smaller cell or fewer k-points. A small v is a vacancy. For modes of heavier atoms, r²SCAN passed a check against 45 measured lines in semiconductors, with none in an oxide. It found no mode for one. Its harmonic values of the rest were 2.0% off on average and 9% at worst, and its changes between defects in one host were 8% off, with the right sign in 269 of the 270 that were over 3%. HSE06 was about 2% off, and PBEsol and RPBE 3 to 4% too low."], "members": [{"member": "0", "note": "In r²SCAN it lies 3% above the host's phonon bands, but so near them that the longest longitudinal optical waves, which the cell lacks, may reach it. The light atom with the largest share is Si (18%), which is nearest to N at 1.71 Å and N at 1.78 Å.", "r²SCAN": 923.0, "HSE06": 928.0, "PBEsol": 909.0, "RPBE": 913.0}, {"member": "+1", "note": "In r²SCAN it lies 2% above the host's phonon bands, but so near them that the longest longitudinal optical waves, which the cell lacks, may reach it. The light atom with the largest share is Si (18%), which is nearest to N at 1.71 Å and N at 1.78 Å.", "r²SCAN": 917.0, "HSE06": 925.0, "PBEsol": 899.0, "RPBE": 905.0}], "agreement": {"margin": 10.0, "all methods": {"on_each_member's_sign": {"agree": 2, "disagree": 0}, "on_each_pair's_order": {"agree": 0, "disagree": 0, "too_close_to_tell": 1}}, "HSE06 against r²SCAN": {"on_each_member's_sign": {"agree": 2, "disagree": 0}, "on_each_pair's_order": {"agree": 0, "disagree": 0, "too_close_to_tell": 1}, "mean_difference": 6.5, "mean_absolute_difference_as_percent_of_the_mean_size": 0.7, "mean_absolute_difference_in_changes_between_members_as_percent_of_their_mean_size": null}, "PBEsol against r²SCAN": {"on_each_member's_sign": {"agree": 2, "disagree": 0}, "on_each_pair's_order": {"agree": 0, "disagree": 0, "too_close_to_tell": 1}, "mean_difference": -16.0, "mean_absolute_difference_as_percent_of_the_mean_size": 1.7, "mean_absolute_difference_in_changes_between_members_as_percent_of_their_mean_size": null}, "RPBE against r²SCAN": {"on_each_member's_sign": {"agree": 2, "disagree": 0}, "on_each_pair's_order": {"agree": 0, "disagree": 0, "too_close_to_tell": 1}, "mean_difference": -11.0, "mean_absolute_difference_as_percent_of_the_mean_size": 1.2, "mean_absolute_difference_in_changes_between_members_as_percent_of_their_mean_size": null}}}]}